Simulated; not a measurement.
{"property": "local vibrational modes of a defect", "host": "zinc-blende CdTe", "formula": "CdTe", "defect": "P on a site of Te paired with a vacancy of Cd", "symbol": "P_Te–v_Cd", "charge": "-2", "space_group_of_the_host": "F-43m", "series": ["Local modes of P on a site of Te paired with another defect, in zinc-blende CdTe", "Local modes of P_Te–v_Cd in zinc-blende CdTe, by charge", "Local modes of P_Te–v_Cd(-2) across hosts"], "method": "Every value is calculated by DFT, and not measured, in the plane-wave PAW program VASP 6.6.1, and is in the meta-GGA r²SCAN unless it's under another method's name. The cell has 64 sites, on the lattice of r²SCAN in our DFT code, with a shifted 2×2×2 k-mesh, a cutoff of 500 eV and the PAW files Cd_GW, P_GW and Te_GW. Its charge has a uniform background, and its forces no correction for that. Each run began with a rough one in PBEsol, from neutral atoms, whose mismatch in charge can set off a BRMIX warning there. The form and spin that it starts from were the lowest at this charge in HSE06, in a search of many sites, shapes and spins in our DFT code, on an earlier build, in which this charge is stable for some Fermi levels. That leaves out states whose carrier spreads into the host's bands. Such a search misses a lower form in about 4% of cases. r²SCAN relaxed that start, and moved the light atom (P#1) by ±0.02 Å along three axes. The other force constants began as the perfect supercell's in r²SCAN, with guessed springs for new bonds. Those that a local mode needs were then calculated, by further moves along it, until at least 95% of it lay along calculated moves. That analysis is by our own code. To compare methods, r²SCAN, the screened hybrid HSE06 and the GGAs PBEsol and RPBE were each set to relax the defect in a cell of 64 sites with one k-point, and to move it there along the highest of those modes, up to three (only the highest of a degenerate set), allowing for a small change in their shape. All keep that one lattice. Each method's own would change its values. There is no dispersion term, spin–orbit coupling, temperature or zero-point expansion of the lattice.", "lab_check": "For modes of heavier atoms, r²SCAN passed a check against 45 measured lines in semiconductors, with none in an oxide. It found no mode for one. Its harmonic values of the rest were 2.0% off on average and 9% at worst, and its changes between defects in one host were 8% off, with the right sign in 269 of the 270 that were over 3%. HSE06 was about 2% off, and PBEsol and RPBE 3 to 4% too low. Over both H and heavier atoms, 45 isotope shifts were 4.6% off. Most of the measured lines were read in abstracts, reviews and tables, and no mode in a gap of the host's bands was among them.", "known_error": "No larger cell was tried in this host. In silicon, a cell of this size with this k-mesh mostly gave wavenumbers up to 3% lower than one of 216 sites, and another structure for H beside Pt or Ag. Harder PAW files at 950 eV changed 115 defects' modes by 0.5% on average and 7% at most. Moving every atom changed three defects' by at most 0.2%. A mode near a band's edge can count as local in one cell and not in another, and one can be missed if it's weakly localised, above all in a gap, or if it lies mostly on a displaced neighbour. Under 1,000 cm⁻¹ HSE06's values, which come from its forces, are now and then rough. ", "definitions": "A local mode here lies outside the perfect crystal's phonon bands (over 1% above their top, or in a gap and 2.5% clear of them), and has at least 30% of its kinetic energy on the light atoms and their neighbours. The defect's other atoms may have modes of their own, which are given apart, and only where they were calculated and lie over 2% above the bands. The point group is that of the atoms within about 3 Å of the defect, to 0.05 Å. Modes that it makes degenerate are given as one, at their mean, since the cell's shape and its k-points can split them, and can lower the point group too. Wavenumbers are harmonic unless they're called anharmonic, and are for each element's commonest isotope. Whether a mode shows in infrared absorption or Raman scattering isn't calculated. A light atom's force constants and own wavenumbers are with every other atom held, along its three principal axes, and aren't lines of a spectrum. Its quartiles are those of the wavenumbers among which its kinetic energy along that axis is shared once all atoms move. Inside the host's bands these are rough, since they rest mostly on the perfect crystal's force constants, and are no sharp lines. A small v is a vacancy.", "structure_in_r²SCAN": {"shape": "One P lies 0.37 Å from a 4-fold site of Te, with 3 Cd at 2.52 Å. A 4-fold site of Cd is empty, 3.21 Å from the P.", "point_group": "C3v", "atoms_Å": {"P#1": "0.000 0.000 0.000", "Cd#2": "1.754 -1.282 1.282", "Cd#3": "-1.282 -1.281 -1.755", "Cd#4": "-1.282 1.755 1.281"}, "largest_force_left_eV/Å": 0.009}, "electrons_in_r²SCAN": {"net_spin_μB": 1, "moments_in_the_atoms'_spheres_μB": {"P#1": 0.42}, "least_gap_within_one_spin_at_the_k_point_eV": 1.16, "energies_of_other_net_spins_above_it_unrelaxed_with_64_sites_and_one_k_point_eV": {"3 μB": 1.96}}, "top_of_the_host's_phonon_bands_in_r²SCAN": "158 cm⁻¹, from the force constants of a perfect cell of 216 sites. Those lack the long-range field of the longest longitudinal optical waves, which may lie higher, or in a gap. Without that field a gap among the optical bands can also close, and a mode in it then isn't listed.", "local_modes": [{"r²SCAN_wavenumber_cm⁻¹": 302, "degeneracy": 2, "split_in_this_cell_into_cm⁻¹": [302, 302], "lies": "91% above the host's phonon bands", "shares_of_its_kinetic_energy": {"P#1": 0.88, "Cd#2": 0.04, "Cd#3": 0.04, "Cd#4": 0.04}, "by_method_with_64_sites_and_one_k_point_cm⁻¹": {"r²SCAN": 302, "HSE06": 302, "PBEsol": 295, "RPBE": 298}, "methods'_range_as_%_of_their_mean": 2.3}, {"r²SCAN_wavenumber_cm⁻¹": 164, "degeneracy": 1, "lies": "4% above the host's phonon bands, but so near them that the longest longitudinal optical waves, which the cell lacks, may reach it", "shares_of_its_kinetic_energy": {"P#1": 0.31, "Cd#2": 0.15, "Cd#3": 0.15, "Cd#4": 0.15}, "moves_for_a_longest_of_1": {"P#1": "0.58 0.58 -0.58", "Cd#2": "0.27 -0.17 0.17", "Cd#3": "-0.17 -0.17 -0.27", "Cd#4": "-0.17 0.27 0.17"}, "changes_of_bonds_with_those_moves": {"P#1–Cd#2": 0.55, "P#1–Cd#3": 0.55, "P#1–Cd#4": 0.55}, "direction_of_P#1's_move": "0° from a ⟨111⟩ direction", "by_method_with_64_sites_and_one_k_point_cm⁻¹": {"r²SCAN": 164, "HSE06": 165, "PBEsol": 156, "RPBE": 167}, "methods'_range_as_%_of_their_mean": 6.6}], "light_atoms_in_r²SCAN": [{"atom": "P#1", "neighbours_Å": {"Cd#2": 2.522, "Cd#3": 2.523, "Cd#4": 2.523}, "principal_axes": [{"axis": "0.81 -0.36 0.46", "force_constant_eV/Å²": 9.23, "own_wavenumber_cm⁻¹": 285, "quartiles_cm⁻¹": [300, 300, 300]}, {"axis": "0.06 -0.74 -0.67", "force_constant_eV/Å²": 9.22, "own_wavenumber_cm⁻¹": 284, "quartiles_cm⁻¹": [300, 300, 300]}, {"axis": "-0.58 -0.58 0.58", "force_constant_eV/Å²": 1.82, "own_wavenumber_cm⁻¹": 126, "quartiles_cm⁻¹": [80, 120, 160]}]}], "bonds_by_method_with_64_sites_and_one_k_point_Å": {"mean from P#1 to Cd#2, Cd#3 and Cd#4": {"r²SCAN": 2.522, "HSE06": 2.532, "PBEsol": 2.515, "RPBE": 2.528}}, "host_crystal": {"primitive_cell_Å": ["3.2787 -3.2787 0.0000", "-3.2787 0.0000 -3.2787", "3.2787 3.2787 0.0000"], "supercell_matrices": {"64 sites": [[-2, -4, -2], [-2, 0, 2], [-2, 0, -2]]}}, "run_times": ["r²SCAN relaxation, force constants and local modes, in VASP, in the small cell, on a 2×2×2 k-mesh (63 atoms): 9,448 s on 32 vCPUs (AMD EPYC).", "r²SCAN relaxation and displacements, in VASP, in the small cell (63 atoms): 1,413 s on 32 vCPUs (AMD EPYC).", "HSE06 relaxation and displacements, in VASP, in the small cell (63 atoms): 8,221 s on 32 vCPUs (AMD EPYC).", "PBEsol relaxation and displacements, in VASP, in the small cell (63 atoms): 1,007 s on 32 vCPUs (AMD EPYC).", "RPBE relaxation and displacements, in VASP, in the small cell (63 atoms): 1,065 s on 32 vCPUs (AMD EPYC).", "r²SCAN single point at another spin, in VASP, in the small cell (63 atoms): 154 s on 32 vCPUs (AMD EPYC)."]}